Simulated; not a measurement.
{"property": "nucleation of a metal on a surface: a small cluster, flat against heaped", "metal": "W", "atoms": 4, "substrate": "TiN(111), with a full layer of O in the places of the next N", "series": ["W clusters on TiN(111), with a full layer of O in the places of the next N, by the number of atoms", "Clusters of 4 atoms on TiN(111), with a full layer of O in the places of the next N, by the metal", "Clusters of 4 W atoms, by the substrate"], "slab": "The slab was cut from the bulk crystal, with 7 atomic layers, of which 4 are Ti. The lowest 3 are held at the bulk's places. A held layer of O covers its back. Its cell has 108 atoms. The full, ordered layer is an idealised ending.", "method": "Plane-wave PAW DFT, with a dipole correction, a 3×3 k-mesh and 0.15 eV of Gaussian smearing, from which the energies are extrapolated to none. r²SCAN+rVV10 (cutoff 570 eV) chose the structures. RPBE (510 eV) and PBEsol (510 eV) relaxed those again wherever they give a value, with no wider search. All are on r²SCAN+rVV10's lattice. In the DFT code each final energy had a search for lower electronic states with collinear spins, which doesn't try every magnetic order. There is no spin–orbit, zero-point or thermal term, and no vibrations were calculated. The free atom is in each method's lowest state, which needn't be the real atom's.", "search": "The learned potentials PET-MAD-S v1.6.0 and PET-OMat-S v1.0.0 (with D3) and a third one relaxed 450 random, grown and altered starts, and any that split or came within 4.3 Å of its periodic image was dropped. r²SCAN+rVV10 at 450 eV on a 2×2 k-mesh shifted off Γ began to relax 18 of their low structures, and went on with 5, of which 3 had the full settings. A potential also chose some of the relaxations' steps, but every structure here ends on DFT's own forces (at most 0.06 eV/Å, or 0.08 in the other relaxed methods).", "definitions": "A cluster is heaped if an atom sits on top of others, or stands over 1.2 Å above one and clearly further from the slab, so an upright one counts. Any other is called flat, and can be tilted, puckered or even three-dimensional. Either may be a saddle. One under which a bond of the slab has parted counts apart, as reacted. Reactions, alloying and defects weren't searched for. But for their difference, the energies are of the lower of flat and heaped, and a positive binding is a gain.", "known_errors": "This method missed our own marks against measurements. In r²SCAN+rVV10, dimers' binding on metals had a median error of 47% (0.09 eV; always guessing the measured median gives 34%), too strong in 6 of 14, with the right sign in 10 of 11 changes over 0.1 eV. Lone atoms' binding, nearly all on metals, had a median error of 26% (0.53 eV; always guessing the measured median gives 15%), too strong in 21 of 26, with the right sign in 48 of 62 changes over 0.1 eV. Whether the flat cluster of six is the lower gave the observed wetting in 50 of 59 pairs, and wrongly said 'wets' in 9 and 'does not wet' in 0, while guessing that metals alone are wetted gets 50. No nitride, silica or passivated face was among these. A search of twice the effort from another seed, on 25 random pairs of this sort, ended over 0.1 eV lower for 8 of 129 structures and as much higher for 1 (by at most 1.2 eV, or 11% of that one's binding against free atoms). It found 6 forms that the first hadn't, and missed 3. With a denser mesh (and a metal one layer thicker) or a wider sheet, the binding per atom of 12 clusters of four against free atoms moved by at most 0.09 eV (2%). Heaped less flat moved by at most 0.11 eV (10% of its mean size), but for one case whose new search missed the lowest heap, by 2.0 eV.", "doubts": ["Some of these results are doubtful; see the notes after them."], "energies_eV": {"heaped less flat, for the whole cluster (positive if flat is lower)": {"r²SCAN+rVV10": 0.54, "RPBE": 0.25, "PBEsol": 0.04}, "binding per atom, against lone adatoms": {"r²SCAN+rVV10": 1.06, "RPBE": 1.0, "PBEsol": 0.72}, "binding of the last atom, against a lone adatom": {"r²SCAN+rVV10": 2.3, "RPBE": 1.97, "PBEsol": 1.54}, "energy per atom over the bulk metal": {"r²SCAN+rVV10": 3.42, "RPBE": 3.13, "PBEsol": 3.38}, "binding per atom, against free atoms": {"r²SCAN+rVV10": 4.93, "RPBE": 4.53, "PBEsol": 5.76}, "binding against two clusters, of 2 and 2 atoms": {"r²SCAN+rVV10": 3.49, "RPBE": 3.72, "PBEsol": 3.82}}, "agreement_on_the_sign": {"heaped less flat, for the whole cluster (positive if flat is lower)": "too close to tell, as a value is within 0.05 eV of zero", "binding per atom, against lone adatoms": "all 3 methods agree"}, "structures_in_r²SCAN+rVV10": {"surface_cell_ang": [[10.35, 0.0], [-5.17, 8.96]], "flat": {"shape": "planar", "raised_atoms": 0, "distances_between_neighbours_ang": [2.35, 2.35, 2.35, 2.35, 2.64], "each_atom's_nearest_in_the_slab_ang": ["O 1.98", "O 2.00", "O 1.98", "O 2.00"], "heights_over_the_clean_slab's_highest_atom_but_H_ang": [2.02, 2.13, 2.02, 2.14], "largest_move_of_a_slab_atom_but_H_ang": 0.24, "bader_charge_e": 2.14, "atoms'_Hirshfeld_moments_muB": [0.7, -0.6, -0.5, -0.5], "moment_of_the_cell_muB": -1.0, "work_function_eV": 4.35, "binding_within_the_cluster_lifted_off_and_frozen_eV": 12.87, "binding_of_that_frozen_cluster_to_the_slab_eV": 6.85, "distance_to_its_periodic_image_ang": 6.5, "atoms_from_its_middle_ang": ["W 1.15 -0.66 -0.06", "W 0.97 1.68 0.05", "W -1.15 0.66 -0.06", "W -0.97 -1.68 0.06"], "nearest_slab_atoms_ang": ["O -1.37 0.79 -2.02", "O 1.40 -0.81 -2.02", "O -1.26 -2.21 -1.85", "O 1.29 2.19 -1.86", "Ti -0.42 -0.76 -3.13"]}, "heaped": {"shape": "three-dimensional", "raised_atoms": 1, "distances_between_neighbours_ang": [2.33, 2.41, 2.41, 2.47, 2.61, 2.61], "each_atom's_nearest_in_the_slab_ang": ["O 2.00, O 2.00", "O 2.18, O 2.32", "O 3.82", "O 2.18, O 2.32"], "heights_over_the_clean_slab's_highest_atom_but_H_ang": [1.32, 1.79, 3.54, 1.79], "largest_move_of_a_slab_atom_but_H_ang": 0.33, "bader_charge_e": 2.17, "atoms'_Hirshfeld_moments_muB": [0.0, 0.3, 0.0, -0.3], "moment_of_the_cell_muB": 0.0, "work_function_eV": 3.59, "binding_within_the_cluster_lifted_off_and_frozen_eV": 12.97, "binding_of_that_frozen_cluster_to_the_slab_eV": 6.21, "distance_to_its_periodic_image_ang": 8.2, "atoms_from_its_middle_ang": ["W -0.71 -1.23 -0.79", "W 1.44 0.17 -0.32", "W -0.16 -0.27 1.42", "W -0.58 1.33 -0.32"], "nearest_slab_atoms_ang": ["O 0.30 -2.51 -1.95", "O -2.32 -0.99 -1.95", "O 0.53 0.92 -2.14", "O -2.07 2.08 -1.92", "O 2.84 -0.75 -1.92", "Ti -1.41 -2.44 -3.22", "Ti -1.32 0.54 -3.01", "Ti 1.13 -0.87 -3.01", "O 2.95 2.14 -2.10", "O 0.38 3.62 -2.10", "O -2.23 -3.87 -2.11"]}}, "lone_adatom": {"binding_against_the_free_atom_eV": {"r²SCAN+rVV10": 3.87, "RPBE": 3.53, "PBEsol": 5.04}, "in_r²SCAN+rVV10": {"each_atom's_nearest_in_the_slab_ang": ["O 1.94, O 1.94, O 1.94"], "heights_over_the_clean_slab's_highest_atom_but_H_ang": [0.89], "largest_move_of_a_slab_atom_but_H_ang": 0.28, "bader_charge_e": 1.32, "atoms'_Hirshfeld_moments_muB": [0.0], "moment_of_the_cell_muB": 0.0, "work_function_eV": 4.59}}, "free_atom's_unpaired_electrons": {"r²SCAN+rVV10": 6.0, "RPBE": 6.0, "PBEsol": 6.0}, "bulk_metal_cohesive_energy_eV": {"r²SCAN+rVV10": 8.35, "RPBE": 7.66, "PBEsol": 9.14}, "clean_slab_in_r²SCAN+rVV10": {"work_function_eV": 5.64}, "other_runs": "Those of the lone adatom, the clean slab and the other references are in this pair's record of two atoms, and each smaller cluster's in its own.", "notes_on_the_results": {"doubts": ["With 2 and 3 W a reacted structure lies lower in r²SCAN+rVV10, so the intact ones that the energies use are only metastable."]}, "run_times": ["relaxations with a learned potential, and not DFT, 5 runs (112 atoms): 1 to 25 s each on one shared H100.", "search for a cluster's structures on the learned potential PET-MAD-S v1.6.0 (112 atoms): 501 s on 8 vCPUs (Intel Xeon).", "search for a cluster's structures on the learned potential PET-OMat-S v1.0.0 (112 atoms): 444 s on 8 vCPUs (Intel Xeon).", "r²SCAN+rVV10 points of a first look at a cluster, in the DFT code, 9 runs (112 atoms): 217 to 1,819 s each on 16 vCPUs (AMD EPYC, Intel Xeon).", "r²SCAN+rVV10 points of a first look at a cluster (first steps chosen on PET-OMat-S v1.0.0, corrected to them), in the DFT code, 7 runs (112 atoms): 127 to 621 s each on 16 vCPUs (AMD EPYC, Intel Xeon).", "r²SCAN+rVV10 points of a first look at a cluster (first steps chosen on PET-MAD-S v1.6.0, corrected to them), in the DFT code, 2 runs (112 atoms): 126 to 1,293 s each on 16 vCPUs (AMD EPYC, Intel Xeon).", "r²SCAN+rVV10 points that relax a cluster (first steps chosen on PET-OMat-S v1.0.0, corrected to them), in the DFT code (112 atoms): 857 s on 16 vCPUs (AMD EPYC).", "r²SCAN+rVV10 points that relax a cluster, with the search for lower states (first steps chosen on PET-OMat-S v1.0.0, corrected to them), in the DFT code (112 atoms): 2,450 s on 32 vCPUs (Intel Xeon).", "r²SCAN+rVV10 points that relax a cluster, with the search for lower states, in the DFT code, 2 runs (112 atoms): 1,386 to 2,534 s each on 32 vCPUs (AMD EPYC, Intel Xeon).", "RPBE points that relax a cluster, with the search for lower states (first steps chosen on PET-OMat-S v1.0.0, corrected to them), in the DFT code (112 atoms): 856 s on 32 vCPUs (AMD EPYC).", "PBEsol points that relax a cluster, with the search for lower states (first steps chosen on PET-OMat-S v1.0.0, corrected to them), in the DFT code (112 atoms): 1,856 s on 32 vCPUs (AMD EPYC 9755).", "r²SCAN+rVV10 single points of a cluster lifted off its slab, with the search for lower states, in the DFT code, 2 runs (4 atoms): 445 to 857 s each on 8 vCPUs (AMD EPYC 9755).", "RPBE points that relax a cluster, with the search for lower states, in the DFT code (112 atoms): 1,002 s on 32 vCPUs (AMD EPYC).", "PBEsol points that relax a cluster, with the search for lower states, in the DFT code (112 atoms): 326 s on 32 vCPUs (AMD EPYC)."]}